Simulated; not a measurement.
{"formula": "NaRa2NpO6", "space_group": "Fm-3m", "property": "orbital make-up of the electronic states", "method": {"name": "r²SCAN, with Löwdin's projections of the states", "program": "our DFT code", "known_error": "In our tests on 61 crystals, our DFT code and VASP agreed within 0.05 eV on a centre and 1 point on a share nine times in ten, but another choice of orbitals often changes a share by 10 to 60% of itself, and typically moves a centre by 0.1 eV, or by 0.3 for an early metal's d and 0.7 for a metal's p."}, "notes": ["Our DFT code projects the states on free atoms' orbitals, made orthogonal by Löwdin's method, and our own script averages over energy, so counts and shares are approximate.", "A shell's centre is the mean energy of the middle 80% of its filled states, over all its element's atoms, and its marks are the means around their 10% and 90% points. Its count includes its share of the bonds, so a formally empty shell has one too.", "What a shell has below the lowest energy that is counted, as in the 2s bands of N, O and F, is left out, so its count can be short.", "Energies are from the valence-band top, and states are counted down to −12 eV. A shell may have gaps between its marks, so its centre is a mean and needn't be a level. Weight in a distant band can pull a mark far out, and the centre too.", "In reality the 5f states of Np are much changed by spin–orbit coupling and by correlation, which are left out, so their figures are only a rough guide.", "The shares of the highest filled and the lowest empty state are means over any states that are degenerate with them. Those within 0.3 eV can differ, since a flatter band nearby can outweigh that state.", "The rest of the states lies in shells that aren't named, such as most elements' outer s, or in no orbital, as between the atoms. Most metals' empty p shells aren't projected on, so their neighbours' counts and shares take in part of that weight.", "The empty d shell of Ra is projected on for the shares, and not for the counts.", "The d shells of Ra and Np are wide enough to take in part of the neighbours' states, so their weight in the filled states can be too high.", "The remaining notes are on the crystal's structure and ground state.", "Nearly all the compounds of Ra from which the hull is built are copies of like elements' compounds, so a missing competing phase is likelier than usual.", "Where empty 5f levels set the gap, that in r²SCAN can be far narrower than a hybrid functional's, and we haven't tested it against measurement.", "With spin–orbit coupling a gap in r²SCAN is usually too narrow, so it needn't be nearer the real one than the gap without."], "structure": {"cell": {"a": 8.684}, "sites": [["Na", "4a", 0, 0, 0], ["Ra", "8c", 0.25, 0.25, 0.25], ["Np", "4b", 0.5, 0.5, 0.5], ["O", "24e", 0.2684, 0, 0]], "relaxed_in": "r²SCAN", "starting_structure": "a guess, made by putting other elements into another crystal's structure, with its cell estimated from like compounds, by learned potentials and a fit to DFT's volumes"}, "values": {"filled_shells": {"Np 6d": {"electrons_per_atom": 1.9, "centre_eV": -3.08, "lower_mark_eV": -6.4, "upper_mark_eV": -2.6}, "Np 5f": {"electrons_per_atom": 3.5, "centre_eV": -1.96, "lower_mark_eV": -2.5, "upper_mark_eV": -0.4}, "O 2p": {"electrons_per_atom": 4.8, "centre_eV": -1.81, "lower_mark_eV": -3.2, "upper_mark_eV": -0.3}}, "shares_within_0.3_eV_of_the_valence_band_top_percent": {"O 2p": 81, "Np 5f": 9, "Ra 6d": 1, "the rest": 9}, "shares_within_0.3_eV_of_the_conduction_band_bottom_percent": {"Np 5f": 99}, "shares_of_the_highest_filled_state_percent": {"O 2p": 82, "Np 5f": 9, "Ra 6d": 1, "the rest": 9}, "shares_of_the_lowest_empty_state_percent": {"Np 5f": 100}}, "ground_state": {"method": "r²SCAN", "program": "our DFT code", "energy_above_hull_meV_per_atom": 0, "magnetic_order": "none"}, "run_times": {"this_property": ["Our DFT code, r²SCAN single point with density of states, 2 runs (10 atoms, 5×5×5 k-mesh, 11×11×11 k-mesh for the density of states): 11 to 13 s each on 16 vCPUs (Intel Xeon).", "Of these, the runs added for the analysis of the shells (methods run: r²SCAN) used 3.5 vCPU-minutes.", "Of these, the runs added for the analysis of the band edges (methods run: r²SCAN) used 2.9 vCPU-minutes.", "A calculation may also rest on runs that weren't added for it."]}}